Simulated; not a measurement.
{"reaction": "Rh(EtCp)(chd) + F → Rh(cyclo[CH2CHCHCHCHCH])(EtCp) + HF", "what": "Abstraction in the gas: F takes H from C.", "abbreviations": {"EtCp": "ethylcyclopentadienyl, C7H9", "chd": "1,3-cyclohexadiene, C6H8"}, "about": "One reaction of two uncharged molecules in the gas. The first is a precursor for atomic layer or chemical vapour deposition, a fragment of one or the product of its earlier exchanges, and the other a co-reactant, etchant, by-product or radical that it may meet. Such reactions run where doses overlap, and are only analogues of those on a surface. The reaction was listed by rule, so the same pair may react faster in another way, and its molecules may never have been made. Each is taken as a monomer, though some, such as BH3 and many of Al's, dimerise. Formulas show which atoms are joined, and no multiple bonds.", "method": {"program": "PySCF 2.15.1, in Gaussian basis sets with density fitting. Elements beyond Kr have scalar-relativistic core potentials, and lighter ones no relativity.", "search": "The learned potential OrbMol-v2 searched each molecule's shapes, conformers and spins. It sought the path from random guesses with the bonds half made, and by drawing the free molecules together, and followed each saddle down on both sides. Isomers of one complex are taken to interconvert freely.", "structures": "The lowest few forms of each molecule and the lowest path's saddles were relaxed in ωB97X-D3(BJ), in def2-TZVP with def2-SVP on C and H. So were that path's intermediates, and the reactants' complex and the deepest one where the potential binds them by over 34 kJ/mol, in one whole spin. That functional also gave the harmonic vibrations (by finite differences), the dipoles, the Mayer bond orders and the Hirshfeld charges, whose free atoms are spherical, spin-restricted Hartree–Fock ones.", "energies": "Single points on those structures in def2-TZVPD, with no counterpoise correction. ωB97M-V is the main method, and each molecule has the spin that is lowest in it. Open shells are unrestricted, and so is a singlet saddle, pair's complex or molecule with a partly filled d shell, where ωB97X-D3(BJ) finds that lower. Those states were tested for stability only in that functional, from which the others start. The d⁰ molecules of Cr, Ru and Os were tested too, unless a doubt says otherwise, but are taken as open shells only where all four functionals prefer that by 8 kJ/mol or more, since exact exchange favours it. Other singlet molecules are restricted and untested. r²SCAN has no exact exchange, and usually puts barriers too low. Spin–orbit coupling is left out, but for the levels of free O, OH and halogen atoms, which are from separate first-order PBE0 runs in our DFT code.", "thermal_terms": "Ideal gases at 1 bar, of rigid rotors with unscaled harmonic vibrations, each in one conformer. The entropy of modes under about 100 cm⁻¹ is damped by Grimme's formula. All the methods share these terms.", "rates": "Transition-state theory from the free reactants over each saddle, with Eckart's tunnelling. That is in series with their meeting, as hard spheres 5 Å across, and with the products' parting, by detailed balance with such a meeting (or for a single product, with its falling apart at kT/h). They're forward rates, in the limit of high pressure, with any complex in a steady state. An error of 10 kJ/mol changes one eightfold at 300 °C. The shared entropies' error can be tenfold too, and isn't in the spread."}, "known_errors": ["Against measurements on small molecules, ωB97M-V missed three of our five marks. Its reaction enthalpies are off by 7 kJ/mol on average (8%) in 27 cases with no transition metal, which passed, and by 20 (24%) in 14 with one, which missed. Its 16 rates of abstraction are off threefold on average, which passed. Its 12 other rates are off twentyfold, and their changes between like cases by 106%, which missed. The worst are its only two of transition metals: Ti(NMe2)4 with NH3 is ten million times too slow, for no known reason, and Fe(CO)4 with H2, which changes spin, 20,000 times too fast. Its 20 activation energies are off by 7 kJ/mol (42%), which missed. In that order CCSD(T), which lacks that Ti case, is off by 6%, 16%, elevenfold, eightfold and 21%. Four more cases have no calculated rate. Nearly all the rates are of silanes and germanes, and none is of Mo, W, Ru, Rh or Ir, nor of an exchange between centres, a silylation, an addition to an oxo or a transfer of O.", "In 47 random cases with a rate, most of them small, a separate search from other random starts gave one over ten times higher in 1 (2%), by 300,000 times, and over ten times lower in 2.", "DFT refines only the potential's lowest saddle for a stage, unless that fails. "], "molecules": {"Rh(EtCp)(chd)": {"spin": "singlet", "reacting_bonds": ["C–H 1.11 Å, order 0.94"], "charges_e": ["Rh +0.33", "C -0.08"], "dipole_D": 0.2, "symmetry_number": 1}, "F": {"spin": "doublet", "dipole_D": 0.0, "symmetry_number": 1}, "Rh(cyclo[CH2CHCHCHCHCH])(EtCp)": {"spin": "doublet", "charges_e": ["Rh +0.30"], "dipole_D": 0.47, "symmetry_number": 1}, "HF": {"spin": "singlet", "reacting_bonds": ["F–H 0.93 Å, order 0.97"], "charges_e": ["F -0.22"], "dipole_D": 1.9, "symmetry_number": 1}}, "reaction_enthalpy_at_298_K_kJ_mol": {"ωB97M-V": -223.5, "PW6B95-D3(BJ)": -226.6, "PBE0-D3(BJ)": -214.7, "r²SCAN-D4": -223.2, "range": "11.9 kJ/mol, 5% of their mean size", "signs": "agree"}, "of_which_zero_point_kJ_mol": -10.9, "reaction_entropy_at_298_K_J_mol_K": 27.0, "ωB97M-V_reaction_free_energy_at_1_bar_kJ_mol": {"100 °C": -233.5, "200 °C": -236.2, "300 °C": -238.9, "400 °C": -241.6}, "paths": [{"whole_spin": "doublet", "tries": 88, "path": "The lowest found. A lower one may exist.", "stages": [{"no_barrier": "On the potential the free reactants can fall together into the products' complex with no barrier. ωB97X-D3(BJ) single points at 18 places on that approach, from -76 to -221 kJ/mol over those molecules in their lowest spins, show none over 4 kJ/mol, though one between two of them wouldn't show, and that functional and basis tend to bind more than ωB97M-V does."}], "lowest_complexes_found": [{"what": "the reactants' complex", "enthalpy_over_the_free_reactants_at_298_K_kJ_mol": {"ωB97M-V": -246.0, "PW6B95-D3(BJ)": -239.7, "PBE0-D3(BJ)": -232.2, "r²SCAN-D4": -259.8, "range": "27.6 kJ/mol, 11% of their mean size", "signs": "agree"}, "entropy_at_298_K_J_mol_K": -111.6, "parting": ["C–H 1.10 Å, order 0.91"], "forming": ["F–H 2.18 Å, order 0.00"], "other_bonds_between_the_two": ["Rh–F 1.97 Å, order 0.55"], "charge_on_the_first_reactants_atoms_e": 0.36, "spin_on_them": 0.94}, {"what": "the products' complex", "enthalpy_over_the_free_reactants_at_298_K_kJ_mol": {"ωB97M-V": -255.3, "PW6B95-D3(BJ)": -256.9, "PBE0-D3(BJ)": -246.7, "r²SCAN-D4": -258.8, "range": "12.1 kJ/mol, 5% of their mean size", "signs": "agree"}, "entropy_at_298_K_J_mol_K": -103.9, "parting": ["C–H 2.30 Å, order 0.04"], "forming": ["F–H 0.95 Å, order 0.88"], "charge_on_the_first_reactants_atoms_e": 0.23, "spin_on_them": 1.0}]}], "rates": {"no_saddle": "The methods enter only by the reaction's free energy, so their agreement says nothing of the rate's error.", "°C": [100, 200, 300, 400], "log10_rate_constant_cm3_per_molecule_and_s": {"hard spheres": [-9.3, -9.2, -9.2, -9.2]}, "ωB97M-V_log10_chance_per_collision": [0.0, 0.0, 0.0, 0.0], "ωB97M-V_limited_at_300_°C_by": "the reactants' meeting, so this is only a ceiling, and the need to line up can make the real rate far lower"}, "run_times": ["search over shapes, conformers and spins, with the learned potential OrbMol-v2, 2 runs (30 to 31 atoms): 227 to 333 s each on 16 vCPUs (AMD EPYC).", "ωB97X-D3(BJ) relaxations and vibrations, and single points in four functionals, in PySCF, 2 runs (30 to 31 atoms): 4,658 to 6,337 s each on 16 vCPUs (AMD EPYC).", "ωB97X-D3(BJ) relaxations and vibrations, and single points in four functionals, in PySCF, 2 runs (1 to 2 atoms): 7 to 10 s each on 4 vCPUs (AMD EPYC, Intel Xeon).", "search over shapes, conformers and spins, with the learned potential OrbMol-v2 (2 atoms): 12 s on 4 vCPUs (AMD EPYC).", "search for a reaction's path, with the learned potential OrbMol-v2 (32 atoms): 1,499 s on 16 vCPUs (AMD EPYC).", "ωB97X-D3(BJ) single points along a path, in PySCF (32 atoms): 2,746 s on 16 vCPUs (AMD EPYC).", "ωB97X-D3(BJ) relaxation of a complex, its vibrations, and single points in four functionals, in PySCF, 2 runs (32 atoms): 6,918 to 10,840 s each on 16 vCPUs (AMD EPYC)."]}